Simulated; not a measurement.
{"film": "amorphous In–Si–Zn oxide (In:Si:Zn = 3:1:2)", "defect": "one H in an oxygen vacancy", "series": "Single H atoms in oxygen vacancies in amorphous In–Si–Zn oxide (In:Si:Zn = 3:1:2), from site to site", "method": "Plane-wave PAW DFT in our DFT code, at the one k-point (¼, ¼, ¼) and at the film's own fixed lattice. r²SCAN found the structures, with the middle of a smooth cutoff at 330 eV in the searches and then at 540 eV. HSE06, DD-PBE0 and HISS are single points at those structures, at 510 eV. DD-PBE0 has 1/ε∞ = 0.282 of exact exchange, by the film's calculated ε∞, and HISS is a double range-separated hybrid. An even number of electrons was relaxed without spin, and then tested for a lower magnetic state in r²SCAN, but in the hybrids only at saddles with a narrow gap. \"HSE06, relaxed\" is no single point, but has each structure converged again in HSE06. At each charge DFT relaxed starting structures about the site, and for a full shell that stayed there a learned potential proposed more. The lowest form at the site was taken, which needn't be the lowest in the cell. Where hops were searched, it then settled, step by step, into any lower minimum that it reaches with its electrons kept, either over less than 0.2 eV or, if that minimum is no hop away, by a way no higher than its lowest hop. Values are for the settled form unless they say otherwise. Only forms with the H on metal were searched, and a hydroxyl beside trapped electrons may lie lower, as one did by 1.1 eV in r²SCAN in a cell of amorphous SnO₂. Further electrons count as the defect's if a metal within 4.2 Å of the H has a good share of them, so their trap may be a new bond beside it. Some starts at −1 moved metals, an O or the H by 1 to 3 Å to make room for one, and how fast such a form arises is unknown. The learned potential followed up only the first round of those starts, and only where that gave a new or lower form. A hop moves an O or H by over 1.5 Å to another site, or changes what an H is bonded to. It keeps any trapped electrons at every minimum and saddle on its way, and in r²SCAN has a barrier back of at least 0.15 eV. Its barrier is r²SCAN's highest saddle over the start, with no zero-point energy or correction for images. Where it has several, those within 0.1 eV of that one were tested too, and some lower ones, as where its prefactor is large. Its rate adds the waiting time over any of them that lengthens the wait by a quarter or more in some method. An untested one may still be the slowest. A rate is along that one way, and counts no time in any minimum but the start. A hop's end may fall further. A single hop may be undone, so these aren't the activation energies of diffusion. Climbing-image nudged elastic bands (NEBs) ran towards the likeliest neighbouring minima. A saddle was sought at each hump, and any that converged was relaxed down both sides, until saddles, or NEBs with no hump, joined the two ends, or a few rounds had run. The lowest hops found are given, with each sort of end in turn. Rates are from harmonic transition-state theory with quantum modes and no thermal expansion, times Skodje and Truhlar's tunnelling factor for a parabolic barrier. A prefactor is one saddle's rate divided by exp(−barrier/kT), so it includes the zero-point energy, which the barrier leaves out. Every method's rate has r²SCAN's prefactor, in which any other mode within 15 cm⁻¹ of zero counts as 15. The modes are the whole cell's, at the lower cutoff. Structures and charges are r²SCAN's. A metal counts as bonded to O and to H within 2.65 and 2.45 Å for In, 2.15 and 1.95 Å for Si and 2.5 and 2.25 Å for Zn. A bond to O is broken or made if it passes that by 0.15 Å on both sides. Coordinates are in Å from the O, the vacant site, the H or the middle of two H.", "film's_making": "The film is modelled by 6 cubic and periodic cells of 145 atoms, with no surface and no hydrogen of their own. They're fully oxidised (In at +3, Si at +4, Zn at +2), so no cation dopes them, and they have no carriers. A learned potential cooled each from a melt, at 30 K/ps from 1,900 to 700 K, at no pressure. Its cations began mixed at random, and cells so small can't show whether they would separate. r²SCAN relaxed the cells to zero pressure, though a cube keeps a shear stress, mostly of 1 to 2 GPa, and aged them: it put a vacancy (neutral, and +2) or a proton at each O, or a hydride beside each metal atom, relaxed, undid that and relaxed again, and kept forms that were over 0.04 eV lower with no O–O or metal–metal bond. A wider search can still find lower ones. A sputtered or ALD film isn't made so, and its structure may differ.", "known_errors": "A random sample of defects was repeated, across some tens of amorphous oxides of In or Sn with various other cations. At the same structures, 55 r²SCAN barriers differed in VASP by 0.04 eV (root mean square; 5% of their mean). Against the RPA at the same structures, 227 barriers differed by 14% of their mean in r²SCAN, 8% in HSE06, 7% in DD-PBE0 and 18% in HISS (root mean squares). On average r²SCAN's were 7% lower, and HISS's 7% higher. The following tests are of the same methods in amorphous In–Ga–Zn oxides, and not in this film. At 34 sites r²SCAN's search was repeated with twice the effort and another seed. Of their 50 lowest barriers, 37 stayed within 0.05 eV. The rest moved by a median of 24%, and three several-fold, mostly as the defect began in another form. At the full cutoff and with opposite finite differences, 12 hops' r²SCAN prefactors moved by 0.08 of a decade (root mean square; 20%), but the harmonic approximation itself wasn't tested. Converged again in cells eight times as large, in r²SCAN at the lower cutoff, 61 barriers moved by 0.10 eV (root mean square; 12% of their mean), and most where the defect rearranges the film widely. Nine more had saddles whose filled level lay over r²SCAN's conduction edge or within 0.3 eV of it, and at least four of those ionised. Even with their electrons kept at the defect, the nine fell by 25% on average (17% in HSE06 at those structures), and two by over 75%.", "lab_check": "Nothing that this method gives for defects in this film has been checked against measurements. Against six measured amorphous oxides with Sn or Mg, HSE06's gaps were on average 31% too narrow, and HISS's and DD-PBE0's 12 and 15% off (root mean squares). What follows is of the same method in oxides of In, Ga and Zn alone. We found no measured barrier or rate that is known to be this defect's, so these values are unchecked. Models of films' anneals and transistors' drift that were built on like calculations have missed their tests against measurements.", "cell": {"atoms": "In30 Si10 Zn20 O85", "side_Å": 12.18, "film's_density_g/cm³": 5.81}, "site": "cell 1, site 87 (In2Zn2), an O that was chosen at random, apart from its cell's others", "charges": [{"charge": "+1", "start": {"vacant_O_site_in_the_perfect_film": {"its_metals_(and_how_many_O_each_has)": "Zn at 1.99 Å (4 O), In at 2.10 Å (6 O), In at 2.12 Å (6 O), Zn at 2.17 Å (4 O)", "Bader_charge_e": -1.27, "electron's_potential_energy_over_the_mean_at_O_eV": 0.07}, "hydrogen_is": "H on metal", "hydrogen": [{"nearest_O_Å": 2.625, "its_metals": "In at 1.89 Å (5 O), In at 1.92 Å (5 O)", "Bader_charge_e": -0.44}]}, "search": "36 relaxations at neighbouring places, 28 NEBs and 29 saddles", "hops": [{"hop": "from H on metal to a hydroxyl", "saddles_on_the_way": 2, "H_moves_Å": [2.04], "film's_change": {"furthest_move": "In by 0.88 Å", "move_over_0.5_Å": "2 In, 5 O and 1 Si", "bonds_broken": "4 In–O and 1 Zn–O", "bonds_made": "4 In–O and 2 Zn–O"}, "saddle": {"its_unstable_mode_moves_most": "H", "hydrogen": [{"nearest_O_Å": 1.368, "next_O_Å": 2.82, "between_those_O_Å": 2.78, "nearest_O's_metals": "Zn at 1.93 Å (4 O), In at 2.18 Å (5 O), In at 2.24 Å (5 O)", "its_metals": "In at 2.10 Å (4 O), In at 2.11 Å (5 O)", "Bader_charge_e": 0.02}], "atoms_within_3.5_Å_of_the_moving_H_xyz": "H 0.00 0.00 0.00; O 0.66 0.29 -1.17; In -0.46 -0.44 2.00; In 1.75 -1.19 0.02; Zn 0.98 2.19 -1.00; Zn -2.37 0.47 -1.19; O 0.55 -2.49 -1.20; O -1.50 1.48 1.95; In 0.21 -1.16 -2.81; O 1.33 -2.21 1.81; O 1.37 1.56 2.42; O -1.91 2.24 -1.50; O -1.95 -0.98 -2.54; O -0.05 3.36 0.07; O 3.29 0.35 0.97", "imaginary_wavenumber_cm⁻¹": 1344}, "end": {"hydrogen_is": "a hydroxyl", "hydrogen": [{"nearest_O_Å": 0.979, "next_O_Å": 1.97, "between_those_O_Å": 2.87, "nearest_O's_metals": "Zn at 2.01 Å (4 O), In at 2.32 Å (6 O), In at 2.41 Å (4 O)", "Bader_charge_e": 0.58}], "trapped_electrons": {"of_the_highest_filled_level": "In with 3 O has 20% (and gains 0.61 e), In with 4 O has 18% (and gains 0.50 e)", "closest_of_those_metals": "In–In at 2.67 Å, against 3.25 in the perfect film"}}, "end_over_the_start_eV": {"r²SCAN": -0.19, "HSE06": -0.4, "DD-PBE0": -0.41, "HISS": -0.41, "HSE06, relaxed": -0.42}, "barrier_eV": {"r²SCAN": 1.03, "HSE06": 1.0, "DD-PBE0": 1.05, "HISS": 1.22, "HSE06, relaxed": 0.98}, "barrier's_range_across_methods": {"eV": 0.24, "percent_of_their_mean": 22}, "zero-point_change_eV": -0.07, "rates": {"100 °C": {"prefactor_THz": 1300.0, "log10_of_the_rate_per_second": {"r²SCAN": 1.2, "HSE06": 1.7, "DD-PBE0": 1.0, "HISS": -1.4, "HSE06, relaxed": 1.8}, "range_in_decades": 3.2, "H's_rate_over_D's": 4.7}, "250 °C": {"prefactor_THz": 370.0, "log10_of_the_rate_per_second": {"r²SCAN": 4.7, "HSE06": 5.0, "DD-PBE0": 4.5, "HISS": 2.8, "HSE06, relaxed": 5.1}, "range_in_decades": 2.3, "H's_rate_over_D's": 2.3}, "400 °C": {"prefactor_THz": 240.0, "log10_of_the_rate_per_second": {"r²SCAN": 6.7, "HSE06": 6.9, "DD-PBE0": 6.5, "HISS": 5.2, "HSE06, relaxed": 7.0}, "range_in_decades": 1.8, "H's_rate_over_D's": 1.9}}}, {"hop": "from H on metal to a hydroxyl", "saddles_on_the_way": 1, "H_moves_Å": [2.0], "film's_change": {"furthest_move": "O by 0.48 Å", "bonds_broken": "1 In–O", "bonds_made": "1 Zn–O"}, "saddle": {"its_unstable_mode_moves_most": "H", "hydrogen": [{"nearest_O_Å": 1.428, "next_O_Å": 2.52, "between_those_O_Å": 2.63, "nearest_O's_metals": "Si at 1.67 Å (4 O), Zn at 1.95 Å (4 O)", "its_metals": "In at 2.01 Å (5 O), In at 2.11 Å (4 O)", "Bader_charge_e": -0.01}], "atoms_within_3.5_Å_of_the_moving_H_xyz": "H 0.00 0.00 0.00; O 0.38 0.92 1.03; In 0.52 -1.47 -1.27; In -1.31 -1.21 1.12; Si 2.02 0.68 1.25; O 2.51 -0.22 -0.04; O -2.49 0.51 0.67; Zn -0.48 2.65 0.81; Zn -0.02 1.67 -2.27; O 0.27 -2.73 0.70; O -1.00 2.73 -1.05; O 0.13 -0.10 -3.14; O 2.09 -0.08 2.66; O 1.94 2.23 -1.70; O -0.96 -0.80 3.20"}, "end": {"hydrogen_is": "a hydroxyl", "hydrogen": [{"nearest_O_Å": 0.976, "next_O_Å": 2.42, "between_those_O_Å": 2.95, "nearest_O's_metals": "Si at 1.71 Å (4 O), Zn at 2.04 Å (5 O)", "Bader_charge_e": 0.56}], "trapped_electrons": {"of_the_highest_filled_level": "In with 4 O has 20% (and gains 0.67 e), In with 4 O has 13% (and gains 0.44 e)", "closest_of_those_metals": "In–In at 2.82 Å, against 3.25 in the perfect film"}}, "end_over_the_start_eV": {"r²SCAN": 0.32, "HSE06": 0.14, "DD-PBE0": 0.15, "HISS": 0.22, "HSE06, relaxed": 0.14}, "barrier_eV": {"r²SCAN": 1.07, "HSE06": 1.02, "DD-PBE0": 1.05, "HISS": 1.18, "HSE06, relaxed": 1.02}, "barrier's_range_across_methods": {"eV": 0.15, "percent_of_their_mean": 14}, "notes": ["It has no rates, as the start or the saddle has another imaginary mode, or the saddle none."]}, {"hop": "H moves among the metals", "saddles_on_the_way": 4, "H_moves_Å": [3.51], "film's_change": {"furthest_move": "O by 2.09 Å", "move_over_0.5_Å": "3 O, 3 Zn and 3 In", "bonds_broken": "4 In–O", "bonds_made": "5 In–O, 1 Si–O and 2 Zn–O"}, "saddle": {"its_unstable_mode_moves_most": "H", "hydrogen": [{"nearest_O_Å": 2.317, "its_metals": "In at 1.85 Å (3 O), In at 2.40 Å (5 O)", "Bader_charge_e": -0.37}], "atoms_within_3.5_Å_of_the_moving_H_xyz": "H 0.00 0.00 0.00; In 0.88 -1.52 0.57; O 1.71 0.91 1.26; O 0.99 -0.14 -2.17; In 1.93 1.16 -0.81; O -2.24 -1.11 -0.26; In -0.09 1.92 1.63; O -0.63 -2.24 1.77; O -1.59 0.60 2.40; O 0.27 -2.86 -0.93; O 0.69 2.61 -1.72; In -2.49 -0.18 -2.03", "imaginary_wavenumber_cm⁻¹": 91}, "end": {"hydrogen_is": "H on metal", "hydrogen": [{"nearest_O_Å": 2.489, "its_metals": "In at 1.79 Å (5 O), In at 1.79 Å (4 O)", "Bader_charge_e": -0.44}]}, "end_over_the_start_eV": {"r²SCAN": 0.85, "HSE06": 0.66, "DD-PBE0": 0.65, "HISS": 0.57, "HSE06, relaxed": 0.65}, "barrier_eV": {"r²SCAN": 1.75, "HSE06": 1.6, "DD-PBE0": 1.63, "HISS": 1.75, "HSE06, relaxed": 1.58}, "barrier's_range_across_methods": {"eV": 0.17, "percent_of_their_mean": 10}, "zero-point_change_eV": -0.05, "rates": {"100 °C": {"prefactor_THz": 14.0, "log10_of_the_rate_per_second": {"r²SCAN": -10.5, "HSE06": -8.4, "DD-PBE0": -8.9, "HISS": -10.5, "HSE06, relaxed": -8.2}, "range_in_decades": 2.2, "H's_rate_over_D's": 1.2}, "250 °C": {"prefactor_THz": 9.7, "log10_of_the_rate_per_second": {"r²SCAN": -3.9, "HSE06": -2.4, "DD-PBE0": -2.7, "HISS": -3.9, "HSE06, relaxed": -2.3}, "range_in_decades": 1.6, "H's_rate_over_D's": 1.1}, "400 °C": {"prefactor_THz": 8.1, "log10_of_the_rate_per_second": {"r²SCAN": -0.2, "HSE06": 0.9, "DD-PBE0": 0.7, "HISS": -0.2, "HSE06, relaxed": 1.1}, "range_in_decades": 1.2, "H's_rate_over_D's": 1.1}}}]}], "note_on_the_runs": "A run of rough relaxations has up to four, with the time of all and the steps of the longest.", "run_times": ["rough r²SCAN relaxations of a search, in our DFT code, 9 runs (145 atoms): 307 to 1,405 s each on 4 vCPUs (AMD EPYC, Intel Xeon).", "rough r²SCAN bands, with their saddles and descents, in our DFT code, 28 runs (145 atoms): 168 to 7,035 s each on 4 vCPUs (AMD EPYC, Intel Xeon).", "r²SCAN saddle search and single point, in our DFT code, 3 runs (145 atoms): 137 to 196 s each on 8 vCPUs (AMD EPYC).", "single points in HSE06, DD-PBE0, HISS, with the search for lower states, in our DFT code, 6 runs (145 atoms): 39 to 71 s each on one H100.", "HSE06 saddle search and single point, in our DFT code, 3 runs (145 atoms): 31 to 41 s each on one H100.", "r²SCAN relaxation and single point, in our DFT code, 3 runs (145 atoms): 114 to 484 s each on 8 vCPUs (AMD EPYC, Intel Xeon).", "HSE06 relaxation and single point, in our DFT code, 3 runs (145 atoms): 20 to 28 s each on one H100.", "the whole cell's rough r²SCAN force constants, by finite differences, in our DFT code, 4 runs (145 atoms): 127 to 188 s each on one H100."]}